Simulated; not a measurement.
{"property": "local vibrational modes of a defect", "host": "4H-SiC", "formula": "SiC", "defect": "vanadium (V, which isn't a vacancy) on a site of Si paired with an interstitial H", "symbol": "V_Si–H_i", "charge": "+1", "space_group_of_the_host": "P6_3mc", "series": ["Local modes of an interstitial H paired with another defect, in 4H-SiC", "Local modes of V_Si–H_i in 4H-SiC, by charge", "Local modes of V_Si–H_i(+1) across hosts"], "method": "Every value is calculated by DFT, and not measured, in the plane-wave PAW program VASP 6.6.1, and is in the meta-GGA r²SCAN unless it's under another method's name. The cell has 96 sites, on the lattice of r²SCAN in our DFT code, with one mean-value k-point, a cutoff of 500 eV and the PAW files C_GW_new, H_GW, Si and V_sv_GW. Its charge has a uniform background, and its forces no correction for that. Each run began with a rough one in PBEsol, from neutral atoms, whose mismatch in charge can set off a BRMIX warning there. The form and spin that it starts from were the lowest at this charge in HSE06, in a search of many sites, shapes and spins in our DFT code, on an earlier build, in which this charge is stable for some Fermi levels. That leaves out states whose carrier spreads into the host's bands. Such a search misses a lower form in about 4% of cases. r²SCAN relaxed that start, and moved the light atom (H#1) by ±0.02 Å along three axes. The other force constants began as the perfect supercell's in r²SCAN, with guessed springs for new bonds. Those that a local mode needs were then calculated, by further moves along it, until at least 95% of it lay along calculated moves. That analysis is by our own code. To compare methods, the screened hybrid HSE06 and the GGAs PBEsol and RPBE were each set to relax the defect in that cell, and to move it there along the highest of those modes, up to three (only the highest of a degenerate set), allowing for a small change in their shape. All keep that one lattice. Each method's own would change its values. A stretch's anharmonic levels solve Schrödinger's equation on r²SCAN's curve along that mode alone. That leaves out its coupling to bends, rotation and the neighbours' own motion, which matters most for H between two atoms or in a strong hydrogen bond. There is no dispersion term, spin–orbit coupling, temperature or zero-point expansion of the lattice.", "lab_check": "For modes of H, r²SCAN passed a check against 43 measured lines, mostly stretches, in Si, Ge, III–V and II–VI compounds and oxides. Taking the anharmonic fundamental where one is given, it was 3.3% off on average and 12% at worst, and its changes between defects in one host were 15% off, with the right sign in all 61 that were over 3%. Ten of those stretches have only a harmonic value, which was 5% too high on average. With the same anharmonic shifts, HSE06 was about 4% off (mostly too high), PBEsol 6% (mostly too low) and RPBE 3%. Over both H and heavier atoms, 45 isotope shifts were 4.6% off. Most of the measured lines were read in abstracts, reviews and tables, and no mode in a gap of the host's bands was among them.", "known_error": "In 95 defects in oxides, nitrides and other crystals with wide gaps, a cell of about twice this size changed local modes by 0.5% on average and 2.6% at most, but for one that relaxed otherwise. A 2×2×2 k-mesh changed those of about 120 defects by 0.2% on average and 3% at most. Harder PAW files at 950 eV changed 115 defects' modes by 0.5% on average and 7% at most. Moving every atom changed three defects' by at most 0.2%. A mode near a band's edge can count as local in one cell and not in another, and one can be missed if it's weakly localised, above all in a gap, or if it lies mostly on a displaced neighbour. Under 1,000 cm⁻¹ HSE06's values, which come from its forces, are now and then rough. ", "definitions": "A local mode here lies outside the perfect crystal's phonon bands (over 1% above their top, or in a gap and 2.5% clear of them), and has at least 30% of its kinetic energy on the light atoms and their neighbours. The defect's other atoms may have modes of their own, which are given apart, and only where they were calculated and lie over 2% above the bands. The point group is that of the atoms within about 3 Å of the defect, to 0.05 Å. Modes that it makes degenerate are given as one, at their mean, since the cell's shape and its k-points can split them, and can lower the point group too. Wavenumbers are harmonic unless they're called anharmonic, and are for each element's commonest isotope. Whether a mode shows in infrared absorption or Raman scattering isn't calculated. A light atom's force constants and own wavenumbers are with every other atom held, along its three principal axes, and aren't lines of a spectrum. Its quartiles are those of the wavenumbers among which its kinetic energy along that axis is shared once all atoms move. Inside the host's bands these are rough, since they rest mostly on the perfect crystal's force constants, and are no sharp lines. A small v is a vacancy.", "structure_in_r²SCAN": {"shape": "One H lies between the sites, with 1 C at 1.10 Å. One V lies 0.81 Å from a 4-fold site of Si, with 1 H at 1.84 Å, 4 C at 1.89 to 2.21 Å and 3 Si at 2.55 to 2.62 Å. Those two atoms are 1.84 Å apart.", "point_group": "C1, but within 0.15 Å of Cs", "atoms_Å": {"H#1": "0.000 0.000 0.000", "C#2": "-0.278 -0.161 1.047", "V#3": "-0.346 -0.231 -1.790"}, "largest_force_left_eV/Å": 0.007}, "electrons_in_r²SCAN": {"net_spin_μB": 1, "moments_in_the_atoms'_spheres_μB": {"V#3": 0.83}, "least_gap_within_one_spin_at_the_k_point_eV": 0.78, "energies_of_other_net_spins_above_it_unrelaxed_eV": {"3 μB": 1.79}}, "top_of_the_host's_phonon_bands_in_r²SCAN": "956 cm⁻¹, from the force constants of a perfect cell of 160 sites. Those lack the long-range field of the longest longitudinal optical waves, which may lie higher, or in a gap. Without that field a gap among the optical bands can also close, and a mode in it then isn't listed.", "local_modes": [{"r²SCAN_wavenumber_cm⁻¹": 3067, "degeneracy": 1, "lies": "221% above the host's phonon bands", "motion": "It mainly stretches C#2–H#1.", "shares_of_its_kinetic_energy": {"H#1": 0.94, "C#2": 0.06}, "moves_for_a_longest_of_1": {"H#1": "0.17 0.10 -0.98", "C#2": "-0.02 -0.01 0.07"}, "changes_of_bonds_with_those_moves": {"H#1–C#2": 1.07, "H#1–V#3": -0.91}, "direction_of_H#1's_move": "11° from the c axis", "isotopes_in_r²SCAN": [{"change": "D in place of H at H#1", "wavenumber_cm⁻¹": 2236, "shift_cm⁻¹": -830.9, "ratio_of_H's_to_D's": 1.372}, {"change": "¹³C in place of ¹²C at C#2", "wavenumber_cm⁻¹": 3060, "shift_cm⁻¹": -7.1}], "anharmonic_in_r²SCAN": {"fundamental_cm⁻¹": "not given, as the stretch pulls on the neighbours too hard for one coordinate to describe it, which makes its harmonic value rough too", "change_in_C#2–H#1_in_Å_and_energy_in_eV": ["-0.275 2.162", "-0.138 0.401", "0.000 0.000", "0.138 0.242", "0.275 0.780", "0.413 1.455"]}, "by_method_cm⁻¹": {"r²SCAN": 3067, "HSE06": 3105, "PBEsol": 2838, "RPBE": 2931}, "methods'_range_as_%_of_their_mean": 8.9}, {"r²SCAN_wavenumber_cm⁻¹": 969, "degeneracy": 1, "lies": "1% above the host's phonon bands, but so near them that the longest longitudinal optical waves, which the cell lacks, may reach it", "shares_of_its_kinetic_energy": {"H#1": 0.39, "C#2": 0.33}, "moves_for_a_longest_of_1": {"H#1": "0.80 0.49 0.35", "C#2": "-0.20 -0.12 0.13"}, "changes_of_bonds_with_those_moves": {"H#1–C#2": 0.13, "H#1–V#3": 0.57}, "direction_of_H#1's_move": "70° from the c axis", "isotopes_in_r²SCAN": [{"change": "D in place of H at H#1", "no_value": "It then mixes with other modes, or no longer counts as local."}, {"change": "¹³C in place of ¹²C at C#2", "no_value": "It then mixes with other modes, or no longer counts as local."}], "by_method_cm⁻¹": {"r²SCAN": 969, "HSE06": 971, "PBEsol": 1024, "RPBE": 1017}, "methods'_range_as_%_of_their_mean": 5.6}], "light_atoms_in_r²SCAN": [{"atom": "H#1", "neighbours_Å": {"C#2": 1.095, "V#3": 1.838}, "angle_between_them_°": 150, "principal_axes": [{"axis": "-0.16 -0.10 0.98", "force_constant_eV/Å²": 32.9, "own_wavenumber_cm⁻¹": 2978, "quartiles_cm⁻¹": [3070, 3070, 3070]}, {"axis": "-0.83 -0.52 -0.19", "force_constant_eV/Å²": 2.39, "own_wavenumber_cm⁻¹": 803, "quartiles_cm⁻¹": [630, 830, 970]}, {"axis": "-0.53 0.85 0.00", "force_constant_eV/Å²": 1.22, "own_wavenumber_cm⁻¹": 575, "quartiles_cm⁻¹": [510, 620, 640]}], "harmonic_zero_point_energy_saved_by_D_meV": 76}], "bonds_by_method_Å": {"H#1–C#2": {"r²SCAN": 1.095, "HSE06": 1.095, "PBEsol": 1.119, "RPBE": 1.107}}, "host_crystal": {"primitive_cell_Å": ["3.0779 0.0000 0.0000", "-1.5390 2.6655 0.0000", "0.0000 0.0000 10.0772"], "supercell_matrices": {"96 sites": [[4, 2, 0], [-2, 2, 0], [1, 2, 1]]}}, "run_times": ["r²SCAN relaxation, force constants and local modes, in VASP, in the small cell (97 atoms): 3,184 s on 16 vCPUs (AMD EPYC).", "HSE06 relaxation and displacements, in VASP, in the small cell (97 atoms): 4,521 s on 32 vCPUs (AMD EPYC).", "PBEsol relaxation and displacements, in VASP, in the small cell (97 atoms): 1,069 s on 16 vCPUs (AMD EPYC).", "RPBE relaxation and displacements, in VASP, in the small cell (97 atoms): 577 s on 16 vCPUs (AMD EPYC).", "r²SCAN single point at another spin, in VASP, in the small cell (97 atoms): 155 s on 16 vCPUs (AMD EPYC)."]}